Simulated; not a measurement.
{"property": "segregation of a dopant, solute or vacancy to a planar fault", "host": "GaN", "host_structure": "wurtzite", "fault": "I1 stacking fault on (0 0 0 1)", "guest": "a vacancy of N, at a charge of +1", "series": ["Guests on sites of N at the I1 stacking fault on (0 0 0 1) in wurtzite GaN"], "definition": "A segregation energy is that of the cell with the guest at a site, less that with it at the reference, 11.3 Å from the fault's middle. A negative one means that the fault binds the guest. The cell has a uniform background of opposite charge, and no free carriers. The record is for this charge alone, which needn't be the stable one. The fault is polar: in r²SCAN an electron's potential energy steps by −0.092 eV across it, as the height rises towards the cation face. So a positive guest lies 0.092 eV higher anywhere above the fault, until free carriers screen the step. Its energies are shifted to count from the crystal on the other side, with the repeated cell's own field taken out. Every method takes r²SCAN's step, so they agree more than they otherwise would.", "method": "r²SCAN, with plane waves and PAW, in a fixed periodic cell of 216 sites, in which the faults lie 23 Å apart and the guest 11.0 Å from its images. The learned potential PET-MAD, which knows no charge, relaxed 18 starts, with the guest or its neighbours pushed off each site. r²SCAN relaxed every atom, from each ideal site, shaken and without symmetry. The plane waves faded out smoothly about a cutoff of 510 eV, with Gaussian smearing of 0.01 eV, and energies are taken to zero width. The k-mesh was 2×2×1, shifted off Γ. The DFT code's search for lower electronic states ran on each final structure, and included magnetic ones. HSE06 and PBEsol repeated the main sites as single points on r²SCAN's structures, at 480 and 480 eV. The structures were scaled by 1.000 for PBEsol, which brings the pure host to that functional's own volume. There is no spin–orbit coupling, and no vibration or temperature. Neighbours are listed out to 2.37 Å, or to 1.22 times the nearest one's distance if that is more.", "known_errors": "No segregation energy has been checked against a measurement. Wider or longer cells moved ten guests' energies by 0.003 eV (3%) on average, and at most by 0.019. A search with about three times the starts, and harder shakes, changed one of 32 cases drawn at random by over 0.01 eV: an interstitial H, by 0.08. None of those guests had a lone pair.", "segregation_energy_on_the_site_nearest_the_fault's_middle_eV": {"r2SCAN": 0.035, "HSE06": 0.036, "PBEsol": 0.038}, "agreement": "The methods agree on the sign. They span 0.003, or 8% of their mean size.", "lowest_site_near_the_fault": {"height_ang": -4.21, "segregation_energy_eV": {"r2SCAN": -0.001, "HSE06": -0.005, "PBEsol": 0.001}}, "sites": [{"height_ang": 0.98, "segregation_energy_eV": {"r2SCAN": 0.035, "HSE06": 0.036, "PBEsol": 0.038}, "r2SCAN": {"without_the_guest": {"stacking": "cubic", "neighbours_ang": "3 Ga at 1.947, 1 Ga at 1.955", "bader_charge_e": -1.66}, "neighbours_ang": "3 Ga at 1.955, 1 Ga at 2.025", "gap_on_a_mesh_that_misses_the_band_edges_eV": 2.79}}, {"height_ang": -1.62, "segregation_energy_eV": {"r2SCAN": 0.014, "HSE06": 0.008, "PBEsol": 0.016}, "r2SCAN": {"without_the_guest": {"stacking": "hexagonal", "neighbours_ang": "3 Ga at 1.946, 1 Ga at 1.953", "bader_charge_e": -1.66}, "neighbours_ang": "3 Ga at 1.955, 1 Ga at 2.004", "gap_on_a_mesh_that_misses_the_band_edges_eV": 2.84}}, {"height_ang": 3.57, "segregation_energy_eV": {"r2SCAN": 0.089}, "r2SCAN": {"without_the_guest": {"stacking": "hexagonal", "neighbours_ang": "3 Ga at 1.946, 1 Ga at 1.953", "bader_charge_e": -1.67}, "neighbours_ang": "3 Ga at 1.955, 1 Ga at 1.997", "gap_on_a_mesh_that_misses_the_band_edges_eV": 2.81}}, {"height_ang": -4.21, "segregation_energy_eV": {"r2SCAN": -0.001, "HSE06": -0.005, "PBEsol": 0.001}, "r2SCAN": {"without_the_guest": {"stacking": "hexagonal", "neighbours_ang": "3 Ga at 1.946, 1 Ga at 1.953", "bader_charge_e": -1.67}, "neighbours_ang": "3 Ga at 1.954, 1 Ga at 2.007", "gap_on_a_mesh_that_misses_the_band_edges_eV": 2.88}}, {"height_ang": -9.39, "segregation_energy_eV": {"r2SCAN": 0.0}, "r2SCAN": {"without_the_guest": {"stacking": "hexagonal", "neighbours_ang": "3 Ga at 1.946, 1 Ga at 1.953", "bader_charge_e": -1.67}, "neighbours_ang": "3 Ga at 1.955, 1 Ga at 2.005", "gap_on_a_mesh_that_misses_the_band_edges_eV": 2.88}}, {"height_ang": 11.35, "role": "the reference", "stands_at_eV": 0.092, "r2SCAN": {"without_the_guest": {"stacking": "hexagonal", "neighbours_ang": "3 Ga at 1.946, 1 Ga at 1.953", "bader_charge_e": -1.67}, "neighbours_ang": "3 Ga at 1.954, 1 Ga at 2.005", "gap_on_a_mesh_that_misses_the_band_edges_eV": 2.86}}], "clean_fault_r2SCAN": {"energy_mJ_per_m2": 25.0, "expansion_along_the_normal_ang": 0.005, "volume_for_each_site_ang3": 11.38}, "perfect_crystal_r2SCAN": {"space_group": "P6_3mc (186)", "unstrained_cell_to_which_the_indices_refer": {"a_ang": 3.184, "b_ang": 3.184, "c_ang": 5.184, "alpha": 90.0, "beta": 90.0, "gamma": 120.0}, "bulk_modulus_at_fixed_shape_and_sites_GPa": 197, "unstrained_gap_eV": 2.37}, "structures_r2SCAN": {"about": "The atoms are those nearest the guest, in Å from it, with z along the fault's normal.", "cell_ang": [[9.551, -5.514, 0.0], [0.0, 11.029, 0.0], [-1.592, 0.919, 23.334]], "at_a_height_of_0.98_ang": ["Ga -1.596 0.921 0.649", "Ga 0.000 -1.844 0.649", "Ga 1.598 0.923 0.649", "Ga 0.000 0.000 -2.025", "N 0.000 -1.826 2.581", "N 1.582 0.913 2.581", "N -1.582 0.913 2.581", "N 1.581 2.742 -0.007", "N 3.165 -0.002 -0.007", "N -1.584 -2.740 -0.007", "N 1.584 -2.739 -0.006", "N -3.165 -0.002 -0.007", "N -1.580 2.742 -0.007", "N 1.589 -0.917 -2.582", "N 0.000 1.835 -2.582", "N -1.589 -0.917 -2.582", "Ga 0.000 0.000 3.254"], "at_the_reference": ["Ga -1.598 0.922 0.643", "Ga 0.000 -1.845 0.643", "Ga 1.598 0.923 0.643", "Ga 0.000 0.000 -2.005", "N -1.581 0.913 2.576", "N 1.581 0.913 2.576", "N 0.000 -1.826 2.576", "N 0.000 -1.834 -2.577", "N 1.588 0.917 -2.577", "N -1.588 0.917 -2.577", "N 1.579 2.743 -0.006", "N 3.165 -0.004 -0.006", "N -1.586 -2.739 -0.006", "N 1.586 -2.739 -0.006", "N -3.165 -0.004 -0.006", "N -1.579 2.743 -0.006", "Ga 0.000 0.000 3.250"]}, "run_times": ["r²SCAN relaxation of the perfect crystal, in the DFT code (4 atoms): 12 s on 8 vCPUs (AMD EPYC).", "r²SCAN relaxation of a fault, with single points of it and of the perfect crystal, in the DFT code, 2 runs (18 to 38 atoms): 34 to 127 s each on 16 vCPUs (AMD EPYC).", "a search of a guest's sites and forms on the learned potential PET-MAD (216 atoms): 63 s on 16 vCPUs (AMD EPYC).", "r²SCAN runs of the wide cell without a guest, in the DFT code, 2 runs (216 atoms): 51 to 105 s each on 16 vCPUs (AMD EPYC, Intel Xeon).", "r²SCAN relaxation and single point of a guest at one site, in the DFT code, 6 runs (215 atoms): 469 to 1,034 s each on 16 vCPUs (AMD EPYC, Intel Xeon).", "HSE06 single points on r²SCAN's structures, in the DFT code (215 atoms): 3,979 s on 32 vCPUs (AMD EPYC 9755).", "PBEsol search for the perfect crystal's volume, in the DFT code (4 atoms): 4 s on 8 vCPUs (AMD EPYC).", "PBEsol single points on r²SCAN's structures, in the DFT code, 4 runs (215 atoms): 259 to 309 s each on 16 vCPUs (AMD EPYC 9755, Intel Xeon Platinum 8488C)."]}